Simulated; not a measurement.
{"property": "binding of a point defect to a dislocation", "host": "Nb", "host_structure": "bcc", "dislocation": "1/2⟨111⟩ edge dislocation", "burgers_vector": "1/2⟨111⟩, 2.83 Å long", "line": "⟨112⟩", "glide_plane": "{110}", "defect": "Y in place of Nb", "series": ["Substitutes for Nb, and its vacancy, at the 1/2⟨111⟩ edge dislocation in Nb, by defect", "Y in place of Nb at the dislocations of Nb, by dislocation", "Substitutional Y at the 1/2⟨111⟩ edge dislocation in bcc elements, by host"], "definition": "The defect's energy in the perfect crystal less that at its best place found at the core, each over the same cell without it, so that a positive value means attraction. The defect is defined by the atoms added and removed, and may take any shape.", "cell": "A periodic cell of 414 atoms, 8.0 Å long along the line, has two straight dislocations of opposite sign. Each lies 20 Å from the nearest other, and the cell was strained to cancel its mean normal stresses across the line, which leaves shear stresses of up to 0.2 GPa. One dislocation takes the defect.", "method": "Plane-wave PAW DFT in our DFT code, at 0 K, with no vibrations or spin–orbit coupling. Every run has a cutoff of 330 eV (the middle of its fade, and below the program's default for many elements) and Gaussian smearing of 0.25 eV. PBEsol relaxed the structures, at its own lattice. The values in r²SCAN and RPBE are single points on those, scaled to each one's own volume. Each supercell's energy follows our DFT code's search for lower electronic states, magnetic ones included. The reference is a perfect supercell of 216 atoms with the same length along the line. Forces are under 0.02 eV/Å, with the atoms over 11 Å across the line from the defect held, on a 1×1×2 k-mesh that is shifted by a quarter step. Half-shifted meshes of 2×2×8 and 3×3×8 in the two cells, run from the same moments with no new search, change PBEsol's binding by +0.00 eV, which is added to each method's value. They also decide between places within 0.08 eV.", "search": "At the core the learned potential PET-MAD made 47 relaxations, from unlike sites and from random leaps. DFT relaxed 5 structures: the lowest of those and some sites picked for their strain or bonding. The perfect crystal was searched likewise, with 1 in DFT.", "known_errors": "This kind of calculation narrowly missed its check against measurements. r²SCAN gave 9 of 13 bindings within a factor of 1.5 (median error 18%), while H in Al, N in Fe, O in Ta and Ag in Al were 36 to 70% too weak. Differences between like cases had 13 of 16 signs right, but a median error of 53%, where 50% was allowed. That covers only the hosts Al, Fe, Ni, Cu, Ag, Ta and W. In a test with embedded-atom potentials, this cell bound a vacancy 8% more strongly in W and 2% more strongly in Fe than a cell over twice as wide. In 5 DFT repeats, a line at least half as long again changed the binding by 0.015 eV (3%) on average. In 11 random cases, a search twice as wide and from another seed changed none by over 0.03 eV (3%). On nine bindings in Al, Cu, Mo and W, eight of them in smaller cells, r²SCAN in VASP differed by 0.012 eV (2%) on average, and by at most 0.035 eV (9%). On 27 in Al, Nb and Ta it differed by 0.029 eV (4%) on average, and most for Fe, whose moments differed too: by 0.12 eV (14%) in Ta, and by 0.23 eV in Nb, where our DFT code found no binding. In 58 tests of r²SCAN, PBEsol and RPBE on small cells, these settings gave forces within 0.5% of those at 600 eV with the default cores.", "binding_energy_eV": {"PBEsol": 1.12, "r²SCAN": 1.16, "RPBE": 1.13}, "agreement": "All find attraction. They span 0.04 eV, or 4% of their mean size.", "by_place": {"about": "PBEsol's binding at each unlike place that it relaxed, on the relaxations' mesh, plus the finer meshes' change of the best place's binding. So the other rows can be 0.1 eV off.", "columns": ["x from the core's middle (Å)", "y", "the clean site's volume (% over the crystal's)", "nearest atoms", "binding (eV)"], "rows": [[0.4, 1.8, 12.2, "14 Nb at 2.95–3.48 Å", 1.12], [-0.6, 1.8, 12.0, "14 Nb at 2.94–3.48 Å", 1.12], [13.4, 0.0, 0.1, "14 Nb at 2.94–3.33 Å", 0.0, "between the dislocations"], [-1.0, -0.5, -3.5, "10 Nb at 2.66–3.15 Å", -0.04], [-1.8, -0.4, -3.3, "10 Nb at 2.65–3.25 Å", -0.06]]}, "structures_in_PBEsol": {"about": "Of the main states. Atoms are given in Å from the guest, with z along the line, and at the core y normal to {110}. The crystal's nearest neighbours are 2.83 Å apart. A Löwdin charge depends on its basis, and suits only a comparison of the two places.", "clean_core": {"atoms_unlike_the_crystal's_by_common_neighbour_analysis_in_8.02_ang_of_line": {"other": 13}}, "at_the_core": {"ang_from_the_core's_middle": 1.8, "side": "away from the extra half-plane (stretched)", "clean_site's_Voronoi_volume_percent_over_the_crystal's": 12.2, "nearest_atoms": "14 Nb at 2.95–3.48 Å", "ang_off_its_site": 0.08, "host_atoms_that_moved_over_0.3_bonds": 0, "Lowdin_charge_e": -0.14, "moment_added_to_the_cell_muB": 0.0, "atoms": ["Y 0.00 0.00 0.00", "Nb -1.05 2.39 1.37", "Nb 0.41 -2.57 1.40", "Nb 1.06 2.39 -1.37", "Nb -0.46 -2.57 -1.40", "Nb 1.22 0.01 2.85", "Nb -1.22 0.00 -2.85", "Nb 3.31 0.20 0.01", "Nb -3.32 0.18 -0.02", "Nb -2.03 2.31 -1.37", "Nb 2.04 2.31 1.37", "Nb 2.10 -2.39 -1.25", "Nb -2.15 -2.40 1.23", "Nb -2.26 0.10 2.63", "Nb 2.26 0.12 -2.64", "Nb 2.93 -2.25 1.40", "Nb -2.98 -2.27 -1.42"]}, "in_the_perfect_crystal": {"nearest_atoms": "14 Nb at 2.94–3.30 Å", "ang_off_its_site": 0.0, "host_atoms_that_moved_over_0.3_bonds": 0, "Lowdin_charge_e": -0.28, "moment_added_to_the_cell_muB": 0.0, "atoms": ["Y 0.00 0.00 0.00", "Nb -0.99 0.00 -2.77", "Nb 1.00 0.00 2.77", "Nb 0.98 -2.42 -1.39", "Nb -2.96 0.00 0.02", "Nb 2.96 0.00 -0.01", "Nb -0.98 2.42 1.39", "Nb -0.98 -2.42 1.39", "Nb 0.98 2.42 -1.39", "Nb 1.91 0.00 -2.68", "Nb -1.91 0.00 2.68", "Nb -1.91 -2.34 -1.33", "Nb -1.91 2.34 -1.33", "Nb 1.91 -2.34 1.33", "Nb 1.91 2.34 1.33"]}}, "run_times": ["PBEsol relaxation of the host alone in the dipole's cell, with a search for lower electronic states, in our DFT code (414 atoms): 116 s on one H200.", "a search of a defect's sites and shapes, with the learned potential PET-MAD, 2 runs (216 to 414 atoms): 54 to 161 s each on 16 vCPUs (AMD EPYC, Intel Xeon).", "PBEsol relaxation of the defect in the dipole's cell, with a search for lower electronic states, in our DFT code, 5 runs (414 atoms): 96 to 104 s each on one H100.", "PBEsol single point of the host alone in the dipole's cell, on a finer mesh, in our DFT code (414 atoms): 38 s on one H200.", "PBEsol single point of the defect in the dipole's cell, on a finer mesh, in our DFT code, 2 runs (414 atoms): 35 to 36 s each on one H100.", "r²SCAN single point of the defect in the dipole's cell, with a search for lower electronic states, in our DFT code (414 atoms): 165 s on one H100.", "r²SCAN single point of the host alone in the dipole's cell, with a search for lower electronic states, in our DFT code (414 atoms): 129 s on one H200.", "RPBE single point of the defect in the dipole's cell, with a search for lower electronic states, in our DFT code (414 atoms): 86 s on one H100.", "RPBE single point of the host alone in the dipole's cell, with a search for lower electronic states, in our DFT code (414 atoms): 71 s on one H200.", "PBEsol relaxation of the host alone in the perfect supercell, with a search for lower electronic states, in our DFT code (216 atoms): 700 s on 16 vCPUs (AMD EPYC).", "PBEsol relaxation of the defect in the perfect supercell, with a search for lower electronic states, in our DFT code (216 atoms): 28 s on one H100.", "PBEsol single point of the host alone in the perfect supercell, on a finer mesh, in our DFT code (216 atoms): 21 s on one H100.", "PBEsol single point of the defect in the perfect supercell, on a finer mesh, in our DFT code (216 atoms): 21 s on one H100.", "r²SCAN single point of the defect in the perfect supercell, with a search for lower electronic states, in our DFT code (216 atoms): 42 s on one H100.", "r²SCAN single point of the host alone in the perfect supercell, with a search for lower electronic states, in our DFT code (216 atoms): 1,502 s on 16 vCPUs (AMD EPYC).", "RPBE single point of the defect in the perfect supercell, with a search for lower electronic states, in our DFT code (216 atoms): 26 s on one H100.", "RPBE single point of the host alone in the perfect supercell, with a search for lower electronic states, in our DFT code (216 atoms): 779 s on 16 vCPUs (AMD EPYC)."]}